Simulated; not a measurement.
{"property": "segregation of a dopant, solute or vacancy to a planar fault", "host": "InN", "host_structure": "wurtzite", "fault": "inversion domain boundary of the type IDB* on (1 0 -1 0)", "guest": "Zn on a site of In, at a charge of −1", "series": ["Guests on sites of In at the inversion domain boundary of the type IDB* on (1 0 -1 0) in wurtzite InN"], "definition": "A segregation energy is that of the cell with the guest at a site, less that with it at the reference, 8.2 Å from the fault's middle. A negative one means that the fault binds the guest. The two elements change places across the boundary, and one side is shifted by c/2, so that as built no like atoms bond. The cell has a uniform background of opposite charge, and no free carriers. The record is for this charge alone, which needn't be the stable one.", "method": "r²SCAN, with plane waves and PAW, in a fixed periodic cell of 288 sites, in which the faults lie 18 Å apart and the guest 10.6 Å from its images. The learned potential PET-MAD, which knows no charge, relaxed 24 starts, with the guest or its neighbours pushed off each site. r²SCAN relaxed every atom, from each ideal site, shaken and without symmetry. The plane waves faded out smoothly about a cutoff of 510 eV, with Gaussian smearing of 0.01 eV, and energies are taken to zero width. The k-mesh was 2×2×1, shifted off Γ. The DFT code's search for lower electronic states ran on each final structure, and included magnetic ones. HSE06 and PBEsol repeated the main sites as single points on r²SCAN's structures, at 480 and 480 eV. The structures were scaled by 0.998 for PBEsol, which brings the pure host to that functional's own volume. There is no spin–orbit coupling, and no vibration or temperature. Neighbours are listed out to 2.64 Å, or to 1.22 times the nearest one's distance if that is more.", "known_errors": "No segregation energy has been checked against a measurement. Wider or longer cells moved ten guests' energies by 0.003 eV (3%) on average, and at most by 0.019. A search with about three times the starts, and harder shakes, changed one of 32 cases drawn at random by over 0.01 eV: an interstitial H, by 0.08. None of those guests had a lone pair.", "segregation_energy_on_the_site_nearest_the_fault's_middle_eV": {"r2SCAN": -0.06, "HSE06": -0.069, "PBEsol": -0.05}, "agreement": "The methods agree on the sign. They span 0.019, or 32% of their mean size.", "sites": [{"height_ang": -1.08, "segregation_energy_eV": {"r2SCAN": -0.06, "HSE06": -0.069, "PBEsol": -0.05}, "r2SCAN": {"without_the_guest": {"neighbours_ang": "2 N at 2.145, 1 N at 2.161, 1 N at 2.207", "bader_charge_e": 1.55}, "neighbours_ang": "2 N at 2.051, 1 N at 2.088, 1 N at 2.121", "move_off_the_site_ang": 0.04, "bader_charge_e": 1.12, "gap_on_a_mesh_that_misses_the_band_edges_eV": 0.96}}, {"height_ang": -2.07, "segregation_energy_eV": {"r2SCAN": 0.027, "HSE06": 0.035, "PBEsol": 0.021}, "r2SCAN": {"without_the_guest": {"neighbours_ang": "2 N at 2.141, 2 N at 2.167", "bader_charge_e": 1.56}, "neighbours_ang": "2 N at 2.051, 1 N at 2.065, 1 N at 2.089", "move_off_the_site_ang": 0.01, "bader_charge_e": 1.13, "gap_on_a_mesh_that_misses_the_band_edges_eV": 0.95}}, {"height_ang": -4.13, "segregation_energy_eV": {"r2SCAN": -0.021}, "r2SCAN": {"without_the_guest": {"neighbours_ang": "2 N at 2.159, 2 N at 2.167", "bader_charge_e": 1.55}, "neighbours_ang": "3 N at 2.073, 1 N at 2.085", "move_off_the_site_ang": 0.01, "bader_charge_e": 1.12, "gap_on_a_mesh_that_misses_the_band_edges_eV": 1.0}}, {"height_ang": -5.15, "segregation_energy_eV": {"r2SCAN": 0.01}, "r2SCAN": {"without_the_guest": {"neighbours_ang": "3 N at 2.161, 1 N at 2.171", "bader_charge_e": 1.55}, "neighbours_ang": "3 N at 2.074, 1 N at 2.079", "move_off_the_site_ang": 0.01, "bader_charge_e": 1.12, "gap_on_a_mesh_that_misses_the_band_edges_eV": 1.01}}, {"height_ang": -7.2, "segregation_energy_eV": {"r2SCAN": -0.005}, "r2SCAN": {"without_the_guest": {"neighbours_ang": "3 N at 2.162, 1 N at 2.170", "bader_charge_e": 1.55}, "neighbours_ang": "4 N at 2.076", "move_off_the_site_ang": 0.0, "bader_charge_e": 1.12, "gap_on_a_mesh_that_misses_the_band_edges_eV": 1.02}}, {"height_ang": -8.22, "role": "the reference", "stands_at_eV": 0.0, "r2SCAN": {"without_the_guest": {"neighbours_ang": "3 N at 2.161, 1 N at 2.171", "bader_charge_e": 1.55}, "neighbours_ang": "4 N at 2.076", "move_off_the_site_ang": 0.0, "bader_charge_e": 1.12, "gap_on_a_mesh_that_misses_the_band_edges_eV": 1.01}}], "clean_fault_r2SCAN": {"energy_mJ_per_m2": 209, "expansion_along_the_normal_ang": 0.058, "volume_for_each_site_ang3": 15.64}, "perfect_crystal_r2SCAN": {"space_group": "P6_3mc (186)", "unstrained_cell_to_which_the_indices_refer": {"a_ang": 3.548, "b_ang": 3.548, "c_ang": 5.722, "alpha": 90.0, "beta": 90.0, "gamma": 120.0}, "bulk_modulus_at_fixed_shape_and_sites_GPa": 140, "unstrained_gap_eV": 0.08}, "structures_r2SCAN": {"about": "The atoms are those nearest the guest, in Å from it, with z along the fault's normal.", "cell_ang": [[10.643, 0.0, 0.0], [0.0, 11.444, 0.0], [0.0, 0.0, 36.984]], "at_a_height_of_-1.08_ang": ["Zn 0.000 0.000 0.000", "N 1.698 0.673 -0.934", "N -1.698 0.673 -0.934", "N 0.000 0.062 2.087", "N 0.000 -2.121 -0.006", "In 0.000 -2.118 2.125", "In -1.747 2.821 -0.943", "In 1.747 2.821 -0.943", "In -1.756 -2.813 -0.958", "In 1.756 -2.813 -0.958", "In -1.754 0.013 -2.976", "In 1.753 0.013 -2.976", "In 3.507 0.043 0.010", "In -3.507 0.042 0.010", "N 0.000 3.597 0.012", "In -1.745 0.693 3.117", "In 1.745 0.693 3.118"], "at_the_reference": ["Zn 0.000 0.000 0.000", "N 0.000 -2.075 0.000", "N 1.705 0.670 0.976", "N -1.705 0.669 0.976", "N 0.000 0.672 -1.966", "In 0.000 -2.810 -2.009", "In 1.744 -2.810 1.000", "In -1.744 -2.809 1.000", "In -1.751 2.821 1.002", "In 1.751 2.822 1.002", "In 0.000 2.824 -2.016", "In 1.745 0.014 -3.019", "In -1.745 0.014 -3.019", "In 1.754 0.014 3.016", "In -1.754 0.014 3.016", "In 3.508 0.018 0.006", "In -3.509 0.018 0.006", "N 0.000 3.591 0.001"]}, "run_times": ["r²SCAN relaxation of the perfect crystal, in the DFT code (4 atoms): 14 s on 8 vCPUs (AMD EPYC).", "a search of a boundary's structures on the learned potential PET-MAD (48 atoms): 53 s on 16 vCPUs (AMD EPYC).", "r²SCAN relaxation of a fault, with single points of it and of the perfect crystal, in the DFT code (48 atoms): 321 s on 16 vCPUs (AMD EPYC).", "a search of a guest's sites and forms on the learned potential PET-MAD (288 atoms): 94 s on 16 vCPUs (Intel Xeon).", "r²SCAN runs of the wide cell without a guest, in the DFT code, 2 runs (288 atoms): 24 to 540 s each on 16 vCPUs (AMD EPYC, Intel Xeon).", "r²SCAN relaxation and single point of a guest at one site, in the DFT code, 4 runs (288 atoms): 588 to 1,236 s each on 32 vCPUs (AMD EPYC, Intel Xeon).", "r²SCAN relaxation and single point of a guest at one site, in the DFT code, 2 runs (288 atoms): 37 s each on one H100.", "HSE06 single points on r²SCAN's structures, in the DFT code (288 atoms): 151 s on one H100.", "PBEsol search for the perfect crystal's volume, in the DFT code (4 atoms): 5 s on 8 vCPUs (AMD EPYC).", "PBEsol single points on r²SCAN's structures, in the DFT code, 3 runs (288 atoms): 754 to 788 s each on 16 vCPUs (AMD EPYC)."]}